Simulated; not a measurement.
{"property": "cleavage", "host": "ZrO2", "host_structure": "tetragonal", "plane": "(0 0 1)", "series": ["The cleavage of tetragonal ZrO2", "The cleavage of tetragonal crystals on (0 0 1)"], "definition": "The work of separation is the energy to part the crystal at a cut, per unit area, and so is the sum of the two new faces' energies. The rigid one moves the two sides apart with no atom relaxed, and the traction is its slope with the opening. The cut is the one with the lowest relaxed work that was found in the plane's own cell, and the lowest work also counts any wider cell that was searched. Griffith's toughness is the stress intensity at which a sharp mode-I crack on this plane releases the lowest work, by anisotropic elasticity in plane strain. It is given as a range over the directions of the crack's front. It leaves out lattice trapping and plastic flow, so a ductile metal's real toughness is far higher. The z axis is the plane's normal, so a slab's upper face is (0 0 1).", "method": "r²SCAN in VASP 6.6.1 (a patched build), on 18 atoms that are 15.7 Å thick, in a cell of 3.60 × 3.60 Å, with about 12.5 Å of vacuum once they're apart. The learned potential PET-MAD ranked 3 cuts of the plane's own cell, and searched the lowest for other forms, in 36 relaxations from shakes and bursts of heat. It searched 3 doubled cells and the 2×2 one likewise, for reconstructions and stepped cuts, in 4377 more. r²SCAN then relaxed the starts that are listed, and every value and structure here is DFT's. No atom was added or removed, and a reconstruction of a longer period would be missed. Forms in which N or O pairs as in a molecule were left out, where there was any other. Proposed forms in which a layer peels off were left out, since in a metastable crystal they begin another phase. So were clean faces on which the search's heat or hard shakes had put an atom on another element's site, or sunk one metal below another, which takes diffusion. The slab's middle, with 4 of its atoms, was held as in the crystal. The rest was relaxed on 16 k-points, and the energy is on 49 k-points, with Gaussian smearing of 0.07 eV and, where its faces differ, a dipole correction. A relaxation had that only if the slab has a gap and its two vacuum levels differ by over 1 eV. The closed cell has the same points in the plane, and its cut was opened by lengthening its third vector. All values are from plane waves to 600 eV and the PAW datasets Zr_sv_GW and O_GW_new. Stresses were corrected for the basis's Pulay stress. Moments, parallel on each face, were tried on the atoms that lose bonds, in the rigid cut and in any low slab with a gap under 0.6 eV. A magnetic state is given if it's over 4 meV lower, so where moments are just setting in, a traction can be too high by a few per cent of the peak. PBEsol and r²SCAN+rVV10 repeated the key energies, and the traction at r²SCAN's peak, as single points on its structures, strained to their own lattices, but for r²SCAN+rVV10, which is on r²SCAN's. HSE06 repeated the relaxed work on the unstrained structures and 18 k-points, with r²SCAN's change to the finer mesh added. The other functionals had the starting moments of r²SCAN's magnetic states, and tried no others. Bader's charges are from critic2. Neighbours are listed out to 2.53 Å, or to 1.22 times the nearest one's distance if that is more, and gaps are those on the k-mesh. There is no spin–orbit coupling, zero-point motion or temperature.", "known_errors": "On the cases calculated so far, the main method missed its check against published measurements, most of them taken from abstracts or at second hand: Griffith's toughness was off by 31% (0.18 MPa√m) at the median of 37 measured planes of brittle crystals, and too low in 25, and the order was right in 92% of the pairs whose measurements differ by over 30%. The plane of lowest toughness was one that is seen to cleave most readily in 36 of 47 crystals. In a sample of planes, a finer k-mesh or a thicker slab moved the work by under 1%, but by 3% where a face reconstructs deeply. Single points in a second code, our DFT code, on the same structures gave most works within 2%, and all within about 4%. With dispersion a slab still attracts its images: twice the vacuum raised such functionals' works by up to 0.013 J/m², which is 3% of a layered crystal's. A harder search of the wider cells was then added wherever a wider form competes, except in metallic elements, but such a plane may have a still lower one. The traction is that of the cut of the lowest rigid work, and on the learned potential another cut's peak is over 10% lower in 4% of planes.", "rigid_work_of_separation_J_per_m2": {"r2SCAN": 3.11, "PBEsol": 2.91, "r2SCAN+rVV10": 3.6}, "relaxed_work_of_separation_J_per_m2": {"r2SCAN": 2.78, "PBEsol": 2.69, "r2SCAN+rVV10": 3.29, "HSE06": 2.55}, "relaxed_work_of_separation_in_a_wider_cell_J_per_m2": {"r2SCAN": 2.73, "PBEsol": 2.65, "r2SCAN+rVV10": 3.26, "HSE06": 2.46}, "agreement_on_the_lowest_work": "The methods span 0.8 J/m², or 29% of their mean size.", "peak_traction_GPa": {"r2SCAN": 24.6, "PBEsol": 24.1, "r2SCAN+rVV10": 26.2}, "agreement_on_the_traction": "The methods span 2.1 GPa, or 8% of their mean size.", "opening_at_the_peak_r2SCAN_ang": 0.45, "Griffith_toughness_r2SCAN_MPa_sqrt_m": [0.68, 0.68], "stiffness_along_the_normal_r2SCAN_GPa": 298, "cut": {"bonds_broken_in_the_cell": "4 Zr–O of 2.40 Å", "outermost_atoms": "1 O on both faces", "gap_between_its_atomic_planes_ang": 0.56, "bonds_broken_per_nm2": 30.8, "rigid_work_per_broken_bond_r2SCAN_eV": 0.63}, "perfect_crystal_r2SCAN": {"space_group": "P4_2/nmc (137)", "conventional_cell_to_which_the_indices_refer": {"a_ang": 3.601, "c_ang": 5.228}, "gap_eV": 4.59, "atoms": [{"element": "O", "neighbours_ang": "2 Zr at 2.074, 2 Zr at 2.399", "bader_charge_e": -1.34}, {"element": "Zr", "neighbours_ang": "4 O at 2.074, 4 O at 2.399", "bader_charge_e": 2.69}]}, "rigid_opening_r2SCAN": {"columns": ["opening_ang", "energy_J_per_m2", "traction_GPa", "gap_eV"], "rows": ["0 | 0.0 | 0.0 | 4.6", "0.15 | 0.124 | 15.2 | 4.34", "0.3 | 0.415 | 22.6 | 4.09", "0.45 | 0.773 | 24.6 | 3.94", "0.6 | 1.138 | 23.7 | 3.87", "0.8 | 1.58 | 20.3 | 3.86", "1.05 | 2.022 | 15.3 | 3.9", "1.4 | 2.447 | 9.44 | 3.99", "1.9 | 2.787 | 4.71 | 4.02", "2.6 | 2.998 | 1.74 | 3.99", "3.6 | 3.09 | 0.39 | 3.96", "apart | 3.107 | – | 3.96"]}, "starts_on_the_coarser_mesh_r2SCAN": [{"start": "the rigid cut", "work_J_per_m2": 2.78, "ended": "as the one given"}, {"start": "a shake of the best", "work_J_per_m2": 2.78}, {"start": "the potential's lowest", "cells": 2, "work_J_per_m2": 2.73}, {"start": "the potential's lowest", "cells": 2, "cut": "another, which is stepped", "work_J_per_m2": 2.73, "ended": "as the one given"}, {"start": "a shake of the best", "cells": 2, "cut": "another, which is stepped", "work_J_per_m2": 2.73}], "relaxed_slab_r2SCAN": {"slab_gap_eV": 4.19, "ionisation_energy_of_the_highest_filled_level_which_may_be_a_surface_state_eV": 7.63, "outermost_atoms_of_either_face": [{"element": "O", "depth_ang": 0.0, "moved_outwards_ang": -0.04, "moved_sideways_ang": 0.0, "neighbours_ang": "2 Zr at 2.029", "bader_charge_e": -1.27}, {"element": "Zr", "depth_ang": 0.94, "moved_outwards_ang": 0.06, "moved_sideways_ang": 0.0, "neighbours_ang": "4 O at 2.028, 2 O at 2.465", "bader_charge_e": 2.61}, {"element": "O", "depth_ang": 1.87, "moved_outwards_ang": 0.16, "moved_sideways_ang": 0.0, "neighbours_ang": "2 Zr at 2.026, 2 Zr at 2.493", "bader_charge_e": -1.34}], "structure": {"cell_ang": [[3.601, 0.0, 0.0], [0.0, 3.601, 0.0], [0.0, 0.0, 27.6]], "atoms_ang": ["O -1.801 0.000 6.288", "Zr 0.000 0.000 7.224", "O 0.000 -1.801 8.153", "O -1.801 0.000 8.907", "Zr -1.801 -1.801 9.877", "O 0.000 -1.801 10.874", "O -1.801 0.000 11.500", "Zr 0.000 0.000 12.507", "O 0.000 -1.801 13.536", "O -1.801 0.000 14.091", "Zr -1.801 -1.801 15.121", "O 0.000 -1.801 16.128", "O -1.801 0.000 16.753", "Zr 0.000 0.000 17.750", "O 0.000 -1.801 18.720", "O -1.801 0.000 19.475", "Zr -1.801 -1.801 20.404", "O 0.000 -1.801 21.340"]}}, "slab_in_the_wider_cell_r2SCAN": {"cell": "3.60 × 7.20 Å", "sort": "a reconstruction of the same cut, though it was reached from a stepped one", "slab_gap_eV": 4.23, "ionisation_energy_of_the_highest_filled_level_which_may_be_a_surface_state_eV": 7.6, "outermost_atoms_of_either_face": [{"element": "O", "depth_ang": 0.0, "neighbours_ang": "1 Zr at 1.988, 1 Zr at 2.054", "bader_charge_e": -1.28}, {"element": "O", "depth_ang": 0.01, "neighbours_ang": "1 Zr at 1.989, 1 Zr at 2.064", "bader_charge_e": -1.28}, {"element": "Zr", "depth_ang": 0.92, "neighbours_ang": "1 O at 1.988, 3 O at 2.049, 1 O at 2.210", "bader_charge_e": 2.61}, {"element": "Zr", "depth_ang": 0.94, "neighbours_ang": "1 O at 1.989, 2 O at 2.041, 1 O at 2.064, 1 O at 2.254", "bader_charge_e": 2.62}, {"element": "O", "depth_ang": 1.84, "neighbours_ang": "2 Zr at 2.044, 1 Zr at 2.320", "bader_charge_e": -1.34}], "structure": {"cell_ang": [[3.601, 0.0, 0.0], [0.0, 7.203, 0.0], [0.0, 0.0, 28.7]], "atoms_ang": ["Zr -1.798 -1.800 10.440", "Zr -1.798 1.816 10.440", "O -1.813 -3.593 6.824", "O -0.017 1.805 11.432", "O -2.380 0.009 6.810", "O -1.797 3.607 12.053", "Zr -0.616 0.008 7.728", "Zr 0.030 3.610 7.754", "O -0.319 -1.794 8.652", "O -0.319 1.810 8.652", "O -1.947 0.008 9.493", "O -2.142 3.609 9.497", "Zr -1.801 -1.800 15.676", "Zr -1.801 1.802 15.676", "O -0.017 -1.792 11.432", "O 0.004 1.798 16.679", "O -1.806 0.005 12.060", "O -1.785 3.596 17.307", "Zr -0.001 0.001 13.063", "Zr -0.001 3.603 13.063", "O -0.001 -1.800 14.092", "O -0.001 1.802 14.092", "O -1.801 0.001 14.647", "O -1.801 3.603 14.647", "Zr -1.832 -1.807 20.985", "Zr -1.186 1.795 21.011", "O -0.005 -1.803 16.686", "O 0.578 1.794 21.929", "O -1.784 -0.002 17.307", "O 0.011 5.396 21.915", "Zr -0.004 -0.013 18.299", "Zr -0.004 3.603 18.299", "O 0.340 -1.806 19.242", "O 0.145 1.795 19.246", "O -1.483 -0.007 20.087", "O -1.483 3.597 20.087"]}}, "run_times": ["r²SCAN relaxation of the crystal, in VASP (6 atoms): 273 s on 16 vCPUs (AMD EPYC).", "a search of cuts and their faces on the learned potential PET-MAD (18 atoms): 148 s on 16 vCPUs (AMD EPYC).", "r²SCAN relaxation of a slab, in VASP (18 atoms): 611 s on 16 vCPUs (AMD EPYC).", "r²SCAN relaxation of a slab, from a shake, in VASP (18 atoms): 1,218 s on 16 vCPUs (AMD EPYC).", "r²SCAN single point of the closed cell, in VASP, 2 runs (18 atoms): 76 to 111 s each on 16 vCPUs (AMD EPYC).", "r²SCAN single point of a slab, in VASP, 3 runs (18 atoms): 134 to 414 s each on 16 vCPUs (AMD EPYC).", "r²SCAN single point of a partly opened cut, in VASP, 10 runs (18 atoms): 77 to 179 s each on 16 vCPUs (AMD EPYC, Intel Xeon).", "PBEsol relaxation of the crystal, in VASP (6 atoms): 50 s on 16 vCPUs (AMD EPYC).", "PBEsol single point of the closed cell, in VASP (18 atoms): 38 s on 16 vCPUs (Intel Xeon).", "PBEsol single point of a slab, in VASP, 2 runs (18 atoms): 109 to 142 s each on 16 vCPUs (AMD EPYC).", "PBEsol single point of a partly opened cut, in VASP (18 atoms): 48 s on 16 vCPUs (AMD EPYC).", "r²SCAN+rVV10 single point of the closed cell, in VASP (18 atoms): 85 s on 16 vCPUs (AMD EPYC).", "r²SCAN+rVV10 single point of a slab, in VASP, 2 runs (18 atoms): 259 to 276 s each on 16 vCPUs (AMD EPYC).", "r²SCAN+rVV10 single point of a partly opened cut, in VASP (18 atoms): 164 s on 16 vCPUs (Intel Xeon).", "HSE06 single point of the closed cell, in VASP (18 atoms): 1,426 s on 32 vCPUs (AMD EPYC).", "HSE06 single point of a slab, in VASP, 3 runs (18 to 36 atoms): 2,551 to 8,967 s each on 32 vCPUs (AMD EPYC).", "a search of faces in a wider cell on the learned potential PET-MAD, 8 runs (36 to 72 atoms): 762 to 10,479 s each on 16 vCPUs (AMD EPYC, Intel Xeon).", "r²SCAN relaxation of a slab, in VASP, 3 runs (36 atoms): 315 to 1,397 s each on 32 vCPUs (AMD EPYC).", "r²SCAN relaxation of a slab, from a shake, in VASP (36 atoms): 1,570 s on 32 vCPUs (AMD EPYC).", "r²SCAN single point of a slab, in VASP, 4 runs (36 atoms): 277 to 536 s each on 32 vCPUs (AMD EPYC).", "PBEsol single point of a slab, in VASP, 2 runs (36 atoms): 349 to 405 s each on 32 vCPUs (AMD EPYC).", "r²SCAN+rVV10 single point of a slab, in VASP, 2 runs (36 atoms): 397 to 801 s each on 32 vCPUs (AMD EPYC, Intel Xeon).", "r²SCAN phonons and stiffness of the unstrained crystal, in VASP (24 atoms): 477 s on 32 vCPUs (AMD EPYC)."]}